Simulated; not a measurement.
{"formula": "Pd7Cu2", "space_group": "C2/m", "property": "plasma frequency and Fermi velocity", "method": {"name": "r²SCAN", "program": "The DFT code and BoltzTraP2 26.3.1", "known_error": "In our tests on 28 metals, its plasma frequencies missed the measured ones by 13% in the median and were mostly too high, most of all in the magnets Fe and FeSn, at 1.7 and 2.6 times the measured."}, "notes": ["The sums over the Fermi surface are at 300 K, without spin–orbit coupling. The plasma frequency is Drude's, unscreened. All electrons are taken to have one mean free path λ, which isn't calculated. Correlations that make electrons heavier are left out.", "These are the figures of the magnetic order that is given, and can change much with that order."], "caution": "Some of these results are doubtful; see the notes after them.", "structure": {"cell": {"a": 11.585, "b": 3.845, "c": 6.06, "beta": 108.48}, "sites": [["Pd", "2a", 0, 0, 0], ["Pd", "4i", 0.1146, 0, 0.6758], ["Pd", "4i", 0.2223, 0, 0.3224], ["Pd", "4i", 0.4454, 0, 0.6737], ["Cu", "4i", 0.3313, 0, 1]], "relaxed_in": "r²SCAN", "starting_structure": "a guess, made by putting other elements into another crystal's structure, and relaxing or resizing it with learned potentials"}, "values": {"plasma_frequency_eV": 4.74, "rms_fermi_velocity_1e5_m_per_s": 3.32, "resistivity_times_mean_free_path_1e-16_ohm_m2": 9.35, "lowest_plasma_frequency_eV": 3.95, "highest_plasma_frequency_eV": 5.15, "resistivity_times_mean_free_path_along_best_axis_1e-16_ohm_m2": 7.84, "resistivity_times_mean_free_path_along_worst_axis_1e-16_ohm_m2": 12.8, "spin_polarisation_of_current_percent": 13}, "ground_state": {"method": "r²SCAN", "program": "dft", "energy_above_hull_meV_per_atom": 6, "magnetic_order": "ferromagnetic", "kind_of_order_is_decided_in_this_method": false}, "notes_on_the_results": {"notes": ["The plasma frequency is 5.15 eV along b, 5.03 at 8° from a and 3.95 at 8° from the normal to the ab plane, with a root mean square of 4.74.", "The resistivity times λ is 7.84 × 10⁻¹⁶ Ω m² along b, 8.67 at 4° from a and 12.8 at 4° from the normal to the ab plane, with a harmonic mean of 9.35.", "The mean plasma frequency is 3.56 eV for the majority spin and 3.13 eV for the minority spin, which add in squares. In these sums the two spins have 0.45 and 0.65 states per eV and atom, with root-mean-square velocities of 3.90 and 2.86 × 10⁵ m/s. With one relaxation time, the current's spin polarisation is 13%, in favour of the majority spin.", "These figures aren't quite converged: between the two densest k-meshes that were used, the lowest, the middle and the highest plasma frequency differ by 0.13, 0.13 and 0.18 eV, and their root mean square by 3%.", "A check of the slopes at some points suggests that the interpolation makes the plasma frequency about 5% too low.", "The remaining notes are on the crystal's structure and ground state.", "The magnetic order is undecided, since the lowest states are too close to rank with confidence. DFT often gives a metal weak moments that the real one lacks, so this one's may not be real."]}, "run_times": {"this_property": ["r²SCAN single point with band energies, 41 runs (9 atoms, 784 k-points, spin-polarised): from 29 s (bands at 419 k-points) to 53 s (bands at 437 k-points) on 16 vCPUs (AMD EPYC), summing to 25 min.", "BoltzTraP2, band interpolation and Boltzmann transport, 3 runs (9 atoms): from 27 s (18 bands, 168 irreducible k-points) to 33 s (19 bands, 1,171 irreducible k-points) on 4 vCPUs (AMD EPYC), summing to 89 s.", "BoltzTraP2, band interpolation and Boltzmann transport, 2 runs (9 atoms, 19 bands): 91 s (3,350 irreducible k-points) and 6.2 min (10,432 irreducible k-points) on 32 vCPUs (AMD EPYC).", "Together these used 11 vCPU-hours."]}}